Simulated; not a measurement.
{"material": "I4/mmm WSi₂(101) on P6₃/mmc LaSeF(10-10)", "family": "metals on semiconductors and insulators", "design": {"substrate": "LaSeF", "film": "WSi2", "fit": 1}, "method": "One abrupt interface between two stoichiometric slabs in vacuum, at 0 K, with the film strained to the substrate. Indices are on the axes of each space group's standard setting. Each crystal was relaxed beforehand in r²SCAN+rVV10 in VASP. The learned potential PET-MAD ranked its faces and endings, and with D3 chose the arrangement, and but for magnetic metals and some other magnets set the film's thinning and inner displacements and each slab's far face, which DFT holds as they are. r²SCAN+rVV10 in our DFT code (PAW, 480 eV, dipole correction) relaxed up to 6 Å on each side of the interface, and the same atoms of each slab alone, for up to three pairs of endings. The values are those of the pair with the highest work of separation less the cost of its two cuts, which is the potential's less what the bare slabs gain in DFT. Band edges are those of the unstrained bulk crystals in HSE06, plus any spin–orbit shift from r²SCAN in VASP, lined up by the atoms' potentials in each slab's middle, and followed to the interface along any field there.", "check_against_measurements": {"summary": "The barriers were compared with published measurements on 249 pairs, whatever face was measured and with a pair's two barriers related by its measured gap, and were 0.45 eV off for electrons and 0.53 for holes (root mean square), with the largest misses on wide gaps. Their differences between two substrates under one metal beat predicting none, though for electrons only narrowly without the gaps of over 5 eV, but those between two metals on one substrate didn't: they were 0.44 eV off against 0.38, though 70% of those measured at 0.2 eV or more had the right sign. The works were compared with those of 62 pairs, mostly from liquid drops on ceramics or glass and then raised by 28% (the median by which the solid metals' calculated surface energies exceed their liquids' measured surface tensions), and were 0.76 J/m² too high on average, most of all on nitrides, SiC and diamond, and their differences were worse than predicting none (1.04 against 0.54 J/m²). The dipole is unchecked. Where two metals' barriers were calculated to differ by 0.65 eV or more, the measured difference was typically a third of that, so a ranking of metals is the calculation's, and may not hold in real contacts. The 25 electron barriers that were calculated at 0.6 eV or less, with 1.5 eV or more for holes, were 0.5 eV too low on average. About a fifth of the library was added after this comparison: most of its magnets, ordered alloys and semimetals, every crystal of over 24 atoms, and those with Pr, Nd or a noble gas. Eleven electron barriers with those metals, seven of them Cr's, were then 0.77 eV off, or 0.43 without Cr on BN, which was 2.2 eV too low. Three more were stopped unfinished.", "properties": {"electron barrier": {"bar": "missed, with an error in a change of substrate of 0.63 eV, against a bar of 0.40 and 1.31 for predicting no change", "least_change_taken_as_resolved": "0.65 eV"}, "hole barrier": {"bar": "missed, with an error in a change of substrate of 0.80 eV, against a bar of 0.40 and 1.71 for predicting no change", "least_change_taken_as_resolved": "0.8 eV"}}, "failed": {"a barrier's change between two metals on one substrate": "an error of 0.44 eV, against a bar of 0.40 and 0.38 for predicting no change", "work of separation": "an error in a change of 1.04 J/m², against a bar of 0.45 and 0.54 for predicting no change"}}, "known_limit": "Against measurements of liquid metals on crystals with a gap, this method's works of separation did worse than predicting no change. They are those of ideal, clean faces, and can be many times the measured ones, above all on diamond, SiC and nitrides.", "warnings": ["Nothing tests how far the two crystals would react in time, or whether this interface could be grown. Other faces, endings or oxygen contents can give very different values."], "substrate": {"formula": "LaSeF", "space_group": "P6_3/mmc", "lattice_lengths_A": [4.205, 4.205, 8.193], "face": "(10-10)", "cells_in_the_ending": 1, "outer_planes_before_relaxing": "F, La at 1.2 Å, Se₂ at 2.4 Å", "on_the_relaxed_bare_face": "each element's outermost atom lies at a depth of 0.0 Å for F, 1.2 Å for La and 2.4 Å for Se", "hse06_gap_eV": 2.45, "r2scan_rvv10_gap_without_spin_orbit_coupling_eV": 2.08, "spin_orbit_coupling_included": true, "bare_ionisation_energy_eV": 5.4, "bare_electron_affinity_eV": 2.95}, "film": {"formula": "WSi2", "space_group": "I4/mmm", "lattice_lengths_A": [3.204, 3.204, 7.795], "face": "(101)", "cells_in_the_ending": 1, "outer_planes_before_relaxing": "Si, W at 1.0 Å, Si at 2.0 Å, Si at 3.0 Å", "on_the_relaxed_bare_face": "each element's outermost atom lies at a depth of 0.0 Å for Si and 0.9 Å for W", "note": "The lattice lengths are the unstrained crystal's, and the bare levels the strained film's.", "bare_work_function_eV": 5.2}, "fit": "5 cells of WSi₂(101) on 2 of LaSeF(10-10), with [10-1] along [1-210], in 68.9 Å² and 120 atoms; the film is strained by +2.3% and −0.2% in the plane and −0.4% along its normal", "values": {"electron_barrier_eV": 0.66, "hole_barrier_eV": 1.79, "work_of_separation_J_per_m2": 0.45, "shortest_distance_across_A": 1.79, "interface_dipole_eV": 1.58}, "standard_errors": {}, "definitions": {"electron_barrier_eV": "The substrate's conduction edge less the Fermi level.", "hole_barrier_eV": "The Fermi level less the substrate's valence edge.", "work_of_separation_J_per_m2": "The energy to part the interface into two relaxed slabs, with the film still strained.", "shortest_distance_across_A": "The shortest distance between an atom of the substrate and one of the film.", "interface_dipole_eV": "How far joining raises the film's levels against the substrate's, from where a common vacuum level puts them."}, "search": ["the learned potential PET-MAD, with D3's dispersion, relaxed 32 placings, and has a work of separation of 0.45 J/m² for this one", "LaSeF ends, before relaxing and in one cell of its face, in F, La at 1.2 Å, Se₂ at 2.4 Å", "WSi₂ ends, before relaxing and in one cell of its face, in Si, W at 1.0 Å, Si at 2.0 Å, Si at 3.0 Å"], "other_endings": [], "bonding": "shortest distance across 1.79 Å (Si–F, the film's atom first); contacts within 1.17 times their covalent radii and 0.7 Å of both atoms' shortest: Si–F 2.9 per nm² at 1.79–1.80 Å, W–La 2.9 per nm² at 3.99–4.00 Å", "structure": {"cell_A": [[-8.411, 0.0, 0.0], [-4.205, -8.193, 0.0], [0.0, 0.0, 44.8]], "symbols": "F La Se Se La F La F Se Se La F La F Se Se La F La F Se Se La F La F Se Se La F F La Se Se La F La F Se Se La F La F Se Se La F La F Se Se La F La F Se Se La F Si W Si Si W Si Si W Si Si W Si Si W Si Si W Si Si W Si Si W Si Si W Si Si W Si Si W Si Si W Si Si W Si Si W Si Si W Si Si W Si Si W Si Si W Si Si W Si Si W Si", "substrate_atoms": 60, "positions_from_the_learned_potential_A": [[-4.21, -6.15, 6.62], [-6.31, -6.15, 7.83], [-8.41, -0.03, 8.99], [-4.2, -4.07, 8.99], [-6.31, -2.05, 10.18], [-6.31, -6.15, 10.19], [-8.41, -6.14, 11.4], [-8.41, -2.05, 11.42], [-2.11, -0.01, 12.62], [-6.31, -4.09, 12.62], [-4.21, -2.05, 13.84], [-4.21, -6.14, 13.84], [-6.31, -6.14, 15.05], [-6.31, -2.05, 15.05], [-0.0, 0.0, 16.27], [-4.21, -4.1, 16.27], [-6.31, -2.05, 17.48], [-6.31, -6.14, 17.48], [-8.41, -6.14, 18.69], [-8.41, -2.05, 18.69], [-6.32, -8.18, 19.93], [-6.32, -4.11, 19.93], [-4.2, -2.06, 21.11], [-4.21, -6.14, 21.11], [-6.29, -6.14, 22.35], [-6.31, -2.05, 22.33], [-4.21, -0.02, 23.68], [-8.42, -4.08, 23.69], [-6.31, -2.09, 24.69], [-8.41, -1.64, 25.94], [-8.41, -6.15, 6.62], [-10.51, -6.15, 7.83], [-4.2, -0.03, 8.99], [-8.41, -4.07, 8.99], [-2.1, -2.05, 10.18], [-10.51, -6.15, 10.19], [-4.2, -6.14, 11.4], [-4.2, -2.05, 11.42], [-6.31, -0.01, 12.62], [-2.11, -4.09, 12.62], [-8.41, -2.05, 13.84], [-8.41, -6.14, 13.84], [-10.51, -6.14, 15.05], [-2.1, -2.05, 15.05], [-4.21, 0.0, 16.27], [-8.41, -4.1, 16.27], [-2.1, -2.05, 17.48], [-10.51, -6.14, 17.48], [-4.21, -6.14, 18.69], [-4.21, -2.05, 18.69], [-10.51, -8.18, 19.93], [-10.51, -4.11, 19.93], [-8.41, -2.03, 21.11], [-8.41, -6.14, 21.2], [-10.53, -6.15, 22.36], [-2.1, -2.05, 22.33], [-4.21, -8.16, 23.49], [-4.21, -4.13, 23.5], [-2.11, -2.0, 24.7], [-4.21, -2.43, 25.94], [-9.6, -7.76, 38.18], [-7.16, -7.76, 37.28], [-8.93, -6.12, 36.38], [-10.74, -7.76, 35.4], [-8.33, -7.76, 34.37], [-10.12, -6.12, 33.42], [-7.73, -6.12, 32.44], [-9.53, -7.76, 31.48], [-7.1, -7.75, 30.47], [-8.91, -6.13, 29.42], [-2.27, -1.19, 28.61], [-8.2, -7.78, 27.62], [-5.4, -6.12, 38.18], [-11.36, -6.12, 37.28], [-4.72, -4.48, 36.38], [-6.54, -6.12, 35.4], [-4.12, -6.12, 34.37], [-5.91, -4.48, 33.42], [-3.52, -4.48, 32.43], [-5.31, -6.12, 31.47], [-11.29, -6.12, 30.44], [-4.7, -4.52, 29.47], [-10.68, -7.77, 28.55], [-4.02, -6.13, 27.62], [-9.6, -4.49, 38.18], [-7.16, -4.49, 37.28], [-8.93, -2.85, 36.38], [-2.33, -4.48, 35.4], [-8.33, -4.48, 34.37], [-1.71, -2.85, 33.42], [-7.73, -2.85, 32.43], [-9.52, -4.49, 31.47], [-7.1, -4.5, 30.46], [-8.91, -2.88, 29.47], [-6.48, -6.13, 28.57], [-8.21, -4.48, 27.62], [-5.4, -2.85, 38.18], [-2.95, -2.85, 37.28], [-4.72, -1.21, 36.38], [-6.54, -2.84, 35.4], [-4.12, -2.85, 34.37], [-5.91, -1.21, 33.42], [-3.53, -1.21, 32.43], [-5.31, -2.85, 31.48], [-2.9, -2.85, 30.45], [-4.7, -1.19, 29.47], [-10.69, -4.49, 28.56], [-4.04, -2.82, 27.69], [-1.19, -1.21, 38.18], [-7.16, -1.21, 37.28], [-4.72, -7.76, 36.38], [-2.33, -1.21, 35.4], [-8.33, -1.21, 34.37], [-5.91, -7.76, 33.42], [-11.94, -7.76, 32.43], [-1.11, -1.21, 31.48], [-7.1, -1.2, 30.45], [-4.7, -7.73, 29.47], [-6.47, -2.88, 28.61], [-8.24, -1.25, 27.69]], "relaxed_positions_A": [[-4.21, -6.15, 6.62], [-6.31, -6.15, 7.83], [-8.41, -0.03, 8.99], [-4.2, -4.07, 8.99], [-6.31, -2.05, 10.18], [-6.31, -6.15, 10.19], [-8.41, -6.14, 11.4], [-8.41, -2.05, 11.42], [-2.11, -0.01, 12.62], [-6.31, -4.09, 12.62], [-4.21, -2.05, 13.84], [-4.21, -6.14, 13.84], [-6.31, -6.14, 15.05], [-6.31, -2.05, 15.05], [0.0, 0.0, 16.27], [-4.21, -4.1, 16.27], [-6.31, -2.05, 17.48], [-6.31, -6.14, 17.48], [-8.41, -6.14, 18.69], [-8.41, -2.05, 18.69], [-6.32, -8.18, 19.92], [-6.32, -4.11, 19.92], [-4.21, -2.06, 21.13], [-4.21, -6.14, 21.1], [-6.3, -6.14, 22.35], [-6.31, -2.05, 22.33], [-4.2, -0.01, 23.65], [-8.41, -4.08, 23.65], [-6.32, -2.03, 24.69], [-8.44, -1.62, 25.93], [-8.41, -6.15, 6.62], [-10.51, -6.15, 7.83], [-4.2, -0.03, 8.99], [-8.41, -4.07, 8.99], [-2.1, -2.05, 10.18], [-10.51, -6.15, 10.19], [-4.2, -6.14, 11.4], [-4.2, -2.05, 11.42], [-6.31, -0.01, 12.62], [-2.11, -4.09, 12.62], [-8.41, -2.05, 13.84], [-8.41, -6.14, 13.84], [-10.51, -6.14, 15.05], [-2.1, -2.05, 15.05], [-4.21, 0.0, 16.27], [-8.41, -4.1, 16.27], [-2.1, -2.05, 17.48], [-10.51, -6.14, 17.48], [-4.21, -6.14, 18.69], [-4.21, -2.05, 18.69], [-10.5, -8.18, 19.92], [-10.5, -4.11, 19.92], [-8.41, -2.04, 21.12], [-8.41, -6.14, 21.17], [-10.53, -6.14, 22.35], [-2.1, -2.05, 22.33], [-4.21, -8.15, 23.49], [-4.21, -4.13, 23.49], [-2.12, -2.06, 24.69], [-4.24, -2.46, 25.93], [-9.62, -7.77, 38.12], [-7.18, -7.77, 37.22], [-8.95, -6.13, 36.33], [-10.76, -7.77, 35.35], [-8.35, -7.77, 34.32], [-10.14, -6.13, 33.36], [-7.74, -6.13, 32.39], [-9.53, -7.76, 31.43], [-7.12, -7.76, 30.41], [-8.9, -6.13, 29.39], [-2.26, -1.19, 28.58], [-8.2, -7.78, 27.58], [-5.42, -6.13, 38.12], [-11.38, -6.13, 37.22], [-4.74, -4.49, 36.33], [-6.56, -6.13, 35.35], [-4.14, -6.13, 34.32], [-5.93, -4.49, 33.36], [-3.53, -4.49, 32.38], [-5.32, -6.13, 31.43], [-11.31, -6.13, 30.39], [-4.69, -4.53, 29.42], [-10.66, -7.78, 28.52], [-3.98, -6.13, 27.57], [-9.62, -4.49, 38.12], [-7.18, -4.49, 37.22], [-8.95, -2.85, 36.33], [-2.35, -4.49, 35.35], [-8.35, -4.49, 34.32], [-1.73, -2.85, 33.36], [-7.74, -2.85, 32.38], [-9.53, -4.5, 31.43], [-7.12, -4.5, 30.41], [-8.91, -2.88, 29.42], [-6.46, -6.13, 28.55], [-8.19, -4.48, 27.58], [-5.42, -2.85, 38.12], [-2.97, -2.85, 37.22], [-4.74, -1.21, 36.33], [-6.56, -2.85, 35.35], [-4.14, -2.85, 34.32], [-5.93, -1.21, 33.36], [-3.53, -1.21, 32.38], [-5.32, -2.85, 31.43], [-2.91, -2.86, 30.4], [-4.7, -1.19, 29.42], [-10.66, -4.49, 28.53], [-3.98, -2.83, 27.67], [-1.21, -1.21, 38.12], [-7.18, -1.21, 37.22], [-4.74, -7.77, 36.33], [-2.35, -1.21, 35.35], [-8.35, -1.21, 34.32], [-5.93, -7.77, 33.36], [-11.94, -7.77, 32.38], [-1.11, -1.21, 31.43], [-7.11, -1.21, 30.4], [-4.69, -7.74, 29.42], [-6.47, -2.88, 28.59], [-8.19, -1.24, 27.66]], "largest_force_eV_per_A": 0.012}, "run_times": ["structure search with the learned potential PET-MAD and D3 (120 atoms): 212 s on 16 vCPUs (AMD EPYC).", "r²SCAN+rVV10 potentials and edges of a bulk crystal in our DFT code (6 atoms): 6 s on 16 vCPUs (AMD EPYC).", "HSE06 band edges of a bulk crystal in our DFT code (6 atoms): 10 s on 16 vCPUs (AMD EPYC).", "r²SCAN+rVV10 relaxation of a slab in our DFT code, 3 runs (60 to 120 atoms): 40 to 275 s each on 16 vCPUs (AMD EPYC, Intel Xeon).", "r²SCAN+rVV10 single point of a slab in our DFT code, 3 runs (60 to 120 atoms): 59 to 400 s each on 16 vCPUs (AMD EPYC, Intel Xeon)."]}